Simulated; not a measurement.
{"formula": "Pb4Zr2Ta2O13", "space_group": "P1", "property": "infrared spectrum", "method": {"name": "r²SCAN, from the harmonic vibrations at Γ and the Born charges", "program": "dft", "known_error": "In our tests of r²SCAN on 200 measured infrared and Raman lines of 41 crystals, half of the frequencies were within 1.6% and nine in ten within 7%, soft ones worst, but no intensity was compared with a measurement."}, "notes": ["By symmetry, the optical modes are 60A, seen in both Raman and infrared spectra.", "r²SCAN can greatly overstate the polar distortion of a salt of Pb or Bi, and the frequencies and the static permittivity may then be well off.", "The values leave out spin–orbit coupling.", "The remaining notes are on the crystal's structure and ground state.", "The gap in r²SCAN is typically 20 to 30% too narrow, by our tests.", "With spin–orbit coupling a gap in r²SCAN is usually too narrow, so it needn't be nearer the real one than the gap without."], "caution": "Some of these results are doubtful; see the notes after them.", "structure": {"cell": {"a": 7.605, "b": 7.61, "c": 7.609, "alpha": 90.02, "beta": 119.96, "gamma": 119.99}, "sites": [["Pb", "1a", 0, 0, 0], ["Pb", "1a", -0.0403, 0.48, 0.0283], ["Pb", "1a", 0.4498, 0.5188, -0.0183], ["Pb", "1a", 0.502, 0.5006, 0.5016], ["Zr", "1a", -0.0349, 0.4975, 0.5009], ["Zr", "1a", 0.4647, 0.9978, 0.0011], ["Ta", "1a", -0.0302, 1.0023, 0.4966], ["Ta", "1a", 0.4717, 0.9953, 0.5045], ["O", "1a", 0.0964, 0.3035, 0.5743], ["O", "1a", 0.1915, 0.0538, 0.8155], ["O", "1a", 0.2107, 0.0564, 0.4413], ["O", "1a", 0.2268, 0.3699, 0.1323], ["O", "1a", 0.218, 0.6873, 0.424], ["O", "1a", 0.2295, 0.6672, 0.8309], ["O", "1a", 0.3264, 0.9451, 0.1889], ["O", "1a", 0.6009, 0.0706, 0.8088], ["O", "1a", 0.6888, 0.3074, 0.5497], ["O", "1a", 0.7112, 0.9386, 0.5596], ["O", "1a", 0.7164, 0.9237, 0.195], ["O", "1a", 0.7357, 0.32, 0.1783], ["O", "1a", 0.8217, 0.6832, 0.4454]], "relaxed_in": "r²SCAN", "starting_structure": "a guess, made by putting other elements into another crystal's structure, and relaxing or resizing it with learned potentials"}, "values": {"infrared_active_lines": 60, "strongest_line_cm-1": 300, "its_intensity_km_per_mol": 4102, "total_intensity_km_per_mol": 31256, "highest_polar_longitudinal_frequency_cm-1": 863, "lines": [{"frequency_cm-1": 9, "symmetry": "A", "relative_intensity": 14, "raman_active": true, "kinetic_energy": "Pb 71%, O 18%"}, {"frequency_cm-1": 153, "symmetry": "A", "relative_intensity": 48, "raman_active": true, "kinetic_energy": "Zr 62%, O 33%"}, {"frequency_cm-1": 155, "symmetry": "A", "relative_intensity": 59, "raman_active": true, "kinetic_energy": "O 73%, Ta 18%"}, {"frequency_cm-1": 164, "symmetry": "A", "relative_intensity": 48, "raman_active": true, "kinetic_energy": "O 64%, Ta 18%"}, {"frequency_cm-1": 297, "symmetry": "A", "relative_intensity": 67, "raman_active": true, "kinetic_energy": "O 42%, Zr 30%, Ta 25%"}, {"frequency_cm-1": 300, "symmetry": "A", "relative_intensity": 100, "raman_active": true, "kinetic_energy": "O 58%, Zr 30%"}, {"frequency_cm-1": 308, "symmetry": "A", "relative_intensity": 54, "raman_active": true, "kinetic_energy": "O 37%, Zr 32%, Ta 28%"}, {"frequency_cm-1": 476, "symmetry": "A", "relative_intensity": 64, "raman_active": true, "kinetic_energy": "O 95%"}, {"frequency_cm-1": 487, "symmetry": "A", "relative_intensity": 34, "raman_active": true, "kinetic_energy": "O 97%", "motion": "stretches Ta–O"}, {"frequency_cm-1": 861, "symmetry": "A", "relative_intensity": 1, "raman_active": true, "kinetic_energy": "O 100%", "motion": "stretches Ta–O"}], "all_absorbing_lines_cm-1": [9, 19, 31, 50, 62, 62, 65, 67, 74, 81, 88, 100, 100, 108, 125, 128, 133, 153, 155, 164, 179, 190, 205, 213, 227, 246, 261, 265, 267, 268, 274, 283, 297, 300, 308, 316, 327, 329, 338, 341, 345, 350, 354, 364, 436, 437, 452, 476, 487, 494, 513, 519, 544, 576, 584, 608, 627, 780, 817, 861], "their_relative_intensities": [14, 10, 3, 7, 0, 1, 0, 0, 4, 4, 1, 1, 0, 10, 1, 12, 0, 48, 59, 48, 19, 0, 1, 5, 0, 11, 3, 26, 4, 3, 10, 2, 67, 100, 54, 0, 5, 8, 2, 18, 4, 6, 2, 0, 15, 18, 1, 64, 34, 9, 24, 4, 0, 1, 11, 6, 1, 1, 1, 1]}, "ground_state": {"method": "r²SCAN", "program": "dft", "energy_above_hull_meV_per_atom": 0, "magnetic_order": "none"}, "notes_on_the_results": {"notes": ["The Born charges, as means over directions and each element's atoms, are 3.19 for Pb, 6.05 for Zr, 7.58 for Ta and −3.08 for O.", "The polar mode at 9 cm⁻¹ is so soft that a small error in the forces would move it far.", "The lines are at their harmonic, transverse frequencies. Stability away from Γ wasn't calculated. Only some are described one by one, mostly the strongest. Intensities are areas, averaged over directions and for a mole of the formula as it's written. A relative one has the largest as 100. Only the main shares of the kinetic energy are given. A line with no motion named may still stretch bonds.", "The lowest vibration at Γ, at 9 cm⁻¹, is too near zero to tell whether the crystal would distort.", "The remaining notes are on the crystal's structure and ground state.", "The crystal's relaxation moved far from the starting structure.", "The crystal's structure is within 0.1 Å of space group Cm."]}, "run_times": {"this_property": ["r²SCAN DFPT Γ-point phonons, permittivity and Born charges with their ground state (21 atoms, 48 k-points, 288-point k-mesh for the field's response in a reduced basis): 44 min on 16 vCPUs (AMD EPYC)."]}}